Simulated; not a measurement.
{"formula": "Ca2Pd6Ge", "space_group": "R-3m", "property": "plasma frequency and Fermi velocity", "method": {"name": "r²SCAN", "program": "The DFT code and BoltzTraP2 26.3.1", "known_error": "In our tests on 28 metals, its plasma frequencies missed the measured ones by 13% in the median and were mostly too high, most of all in the magnets Fe and FeSn, at 1.7 and 2.6 times the measured."}, "notes": ["BoltzTraP2 interpolated the bands from 1064 irreducible k-points. The sums over the Fermi surface are at 300 K, without spin–orbit coupling. The plasma frequency is Drude's, unscreened. All electrons are taken to have one mean free path λ, which isn't calculated. Correlations that make electrons heavier are left out."], "caution": "The crystal's structure or ground state is in some doubt; see the notes after the results.", "structure": {"cell": {"a": 5.738, "c": 17.002}, "sites": [["Ca", "6c", 0, 0, 0.2719], ["Pd", "18h", 0.1632, 0.8368, 0.5644], ["Ge", "3a", 0, 0, 0]], "relaxed_in": "r²SCAN", "starting_structure": "a guess, made by putting other elements into another crystal's structure, and relaxing or resizing it with learned potentials"}, "values": {"plasma_frequency_eV": 3.57, "rms_fermi_velocity_1e5_m_per_s": 6.14, "resistivity_times_mean_free_path_1e-16_ohm_m2": 25.7, "lowest_plasma_frequency_eV": 3.44, "highest_plasma_frequency_eV": 3.81, "resistivity_times_mean_free_path_along_best_axis_1e-16_ohm_m2": 23.6, "resistivity_times_mean_free_path_along_worst_axis_1e-16_ohm_m2": 26.9}, "ground_state": {"method": "r²SCAN", "program": "dft", "energy_above_hull_meV_per_atom": 0, "magnetic_order": "none"}, "notes_on_the_results": {"notes": ["The plasma frequency is 3.44 eV in the ab plane and 3.81 along c, with a root mean square of 3.57. On their own k-mesh, these sums have 0.23 states per eV and atom at the Fermi level.", "The resistivity times λ is 26.9 × 10⁻¹⁶ Ω m² in the ab plane and 23.6 along c, with a harmonic mean of 25.7.", "The remaining notes are on the crystal's structure and ground state.", "Learned potentials relaxed some other structures of this formula and put them higher, and DFT didn't calculate them, so one may still be lower."]}, "run_times": {"this_property": ["r²SCAN single point with band energies (9 atoms, 320 k-points, bands at 55 k-points): 14 s on 4 vCPUs (AMD EPYC).", "r²SCAN single point with band energies, 6 runs (9 atoms, 320 k-points): from 12 s (bands at 165 k-points) to 39 s (bands at 1,064 k-points) on 16 vCPUs (AMD EPYC), summing to 2.0 min.", "BoltzTraP2, band interpolation and Boltzmann transport, 4 runs (9 atoms): from 5 s (4 bands, 55 irreducible k-points) to 11 s (5 bands, 1,064 irreducible k-points) on 4 vCPUs (AMD EPYC), summing to 28 s.", "Together these used 35 vCPU-minutes."]}}